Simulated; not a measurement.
{"capacitor": "A film of wurtzite GaN (0001), 8 cation planes thick, at the polar bulk's lattice, between Pt(111) electrodes", "model": "It's a periodic stack at 0 K, which starts as one domain with abrupt, coherent interfaces, though the search may move their outermost anions. One slab of the electrode joins the film's top to the next image's bottom, which shorts the capacitor. The cell's area is 26.3 Å², each plane has 3 of the film's cations, and the electrodes are strained onto it. Unless a change is named, the film starts stoichiometric, in whole bilayers. Polarisation is counted from the flat, layered form's, so it points to the metal-polar face.", "method": "Plane-wave PAW DFT in VASP 6.6.1 at 520 eV, with 6 irreducible k-points, Gaussian smearing of 0.15 eV and no spin. For each face the learned potential PET-MAD proposed structures, from a basin-hopping search of the registry and the outermost atoms' places, at one orientation of the electrode. Where it found several low ones, they were ranked by three DFT steps each, in a film of 6 cation planes whose middle was held as in the bulk. The whole stack's atoms and its third cell vector were then relaxed in r²SCAN+rVV10, with PET-MAD proposing the steps. Every other method is a single point on that structure. A barrier is the distance from the Fermi level to the film's band edge, extrapolated to its outermost cations along the straight line of the electrostatic potential at its middle's atoms, whose slope is the field. In a polar (001) fluorite that line is fitted with a tail from each face, which falls to 31% a plane, so its field is the one that the middle would have without the faces' distortions. r²SCAN+rVV10's edges are those of a crystal that repeats the film's middle, on a Γ-centred mesh and without spin–orbit coupling. Each other method's edges are those, moved by its difference from r²SCAN+rVV10 in the bulk. r²SCAN+rVV10, PBEsol, LDA and RPBE, whose gaps are too small, are each self-consistent in the whole stack. The values with HSE06's edges keep r²SCAN+rVV10's potential and Fermi level in the stack. Here HSE06 is also self-consistent in the whole stack, electrode included, on a coarser mesh of 2 irreducible k-points. Its difference from r²SCAN+rVV10 on that mesh is added to r²SCAN+rVV10's values on the usual one. A hybrid isn't reliable in metals, so neither HSE06 value is a reference for the other. As a second code, Quantum ESPRESSO 7.5 repeats PBEsol on the same structure and k-points, with PseudoDojo's norm-conserving pseudopotentials at 84 Ry.", "known_errors": "These ideal interfaces miss our marks against measured ones, which are rough, oxidised and full of defects. Our 52 barriers with HSE06's edges are a mean of 0.6 eV (28%) off, counting three that we couldn't calculate as wholly wrong, and their changes between electrodes 0.47 eV (94%), with 71% of signs right. In GaN the Fermi level always came out too near the valence band, by up to 1.2 eV. In our own tests, HSE06 in the whole stack differed from its edges alone by a mean of 0.15 eV, and by up to 0.7 (25%). An electrode twice as thick moved two stacks' barriers by up to 0.07 eV (3%), and Quantum ESPRESSO matched VASP's PBEsol barriers to a mean of 0.01 eV (under 1%). Faces of nearly the same energy can have very different barriers, and the search can miss a lower one. Between HfO₂, Hf₀.₅Zr₀.₅O₂ and ZrO₂ on one electrode, beyond the usual shift between those films, 30% of the barriers differed by over 0.25 eV (14% of their mean), and the worst by 2.5 eV, which can reverse the change on switching. So such a difference may come from the face that was found, and not from the film or electrode.", "numerical_checks": "The relaxation took 9 DFT points, and left a largest force of 0.018 eV/Å. A single point with spin ended with no moment over 0.05 µB. A finer k-mesh moves PBEsol's barriers by up to 0.012 eV (0.6% of its gap), and the voltage across the film from 0.079 to 0.084 V (by 7%).", "the_film's_bulk": {"lattice": "stress-free", "atoms_in_its_cell": 4, "that_cell's_r²SCAN+rVV10_edges_A": [3.181, 3.181, 5.181], "angles_deg": [90.0, 90.0, 120.0], "gaps_eV": {"r²SCAN+rVV10": 2.32, "PBEsol": 1.91, "LDA": 1.96, "RPBE": 2.01, "TASK": 3.0, "HSE06": 3.25}, "the_polar_phase's_r²SCAN+rVV10_polarisation_across_the_film_uC_per_cm2": 133.9, "its_PBEsol_optical_permittivity": 5.9}, "the_electrodes": {"crystal": "fcc Pt", "face": "Pt(111)", "r²SCAN+rVV10_bulk_a_b_c_A": [3.935, 3.935, 3.935], "principal_strains_to_fit_the_film_percent": [-1.0, -1.0], "atomic_planes": 5, "atoms_in_its_first_plane": {"Pt": 4}}, "outcome_polarised_upwards": "It stays polar, with 100% of the bulk's polarisation across its middle.", "barriers_at_the_bottom_and_top_eV": {"HSE06's edges on r²SCAN+rVV10's line-up": {"for_electrons": [1.78, 1.89], "for_holes": [1.47, 1.36]}, "r²SCAN+rVV10": {"for_electrons": [1.41, 1.52], "for_holes": [0.91, 0.8]}, "PBEsol": {"for_electrons": [1.14, 1.22], "for_holes": [0.77, 0.69]}, "LDA": {"for_electrons": [1.21, 1.27], "for_holes": [0.76, 0.7]}, "RPBE": {"for_electrons": [1.2, 1.29], "for_holes": [0.82, 0.73]}, "HSE06 in the whole stack": {"for_electrons": [1.95, 2.02], "for_holes": [1.3, 1.23]}, "PBEsol in Quantum ESPRESSO": {"for_electrons": [1.15, 1.22], "for_holes": [0.78, 0.71]}}, "upward_field_in_the_film_MV_per_cm": {"r²SCAN+rVV10": 0.6, "PBEsol": 0.4, "LDA": 0.4, "RPBE": 0.5, "HSE06 in the whole stack": 0.4, "PBEsol in Quantum ESPRESSO": 0.4}, "barriers_on_the_coarser_mesh_eV": {"r²SCAN+rVV10": {"for_electrons": [1.37, 1.47], "for_holes": [0.94, 0.85]}, "HSE06": {"for_electrons": [1.92, 1.97], "for_holes": [1.33, 1.28]}}, "run_times": ["search for an interface's structure with the learned potential PET-MAD, 2 runs (44 atoms): 149 to 196 s each on 32 vCPUs (AMD EPYC, Intel Xeon).", "first relaxation of a capacitor with the learned potential PET-MAD, 3 runs (56 to 68 atoms): 14 to 16 s each on 8 vCPUs (AMD EPYC).", "PBEsol single points of a capacitor, and of a crystal that repeats its film's middle, in Quantum ESPRESSO (68 atoms): 1,362 s on 32 vCPUs (AMD EPYC)."]}